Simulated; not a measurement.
{"formula": "KSbTeO6", "space_group": "P312", "property": "band gap", "method": {"name": "HSE06, without phonons or spin–orbit coupling, but for the values that name the coupling", "program": "dft", "known_error": "In our tests on crystals other than halides to which it gave 4 to 6 eV, HSE06 missed 14 measured band gaps by 0.4 eV on average, nearly always too narrow, and 28 edges of absorption by as much, either way."}, "notes": ["HSE06's band edges were sought on its k-mesh, at points where the ground state's bands lie at or near their edges, and where its own levels pointed to a narrower gap. So a place that symmetry doesn't fix is usually taken from those bands, and is only rough.", "The change that spin–orbit coupling makes to the gap is from HSE06 made self-consistent with it.", "Coordinates of k are in the reciprocal axes of the conventional cell."], "structure": {"cell": {"a": 5.247, "c": 5.983}, "sites": [["K", "1a", 0, 0, 0], ["Sb", "1d", "1/3", "2/3", 0.5], ["Te", "1f", "2/3", "1/3", 0.5], ["O", "6l", 0.3867, 0.0083, 0.6836]], "relaxed_in": "r²SCAN", "starting_structure": "a guess, made by putting other elements into a known structure and scaling its cell"}, "values": {"band_gap_eV": 4.61, "gap_type": "indirect", "valence_top_at": "near k = (0.66, −0.32, 0.24)", "conduction_bottom_at": "Γ", "least_direct_gap_eV": 4.76, "least_direct_gap_at": "Γ", "band_gap_with_spin_orbit_eV": 4.61, "least_direct_gap_with_spin_orbit_eV": 4.76}, "ground_state": {"method": "r²SCAN", "program": "dft", "energy_above_hull_meV_per_atom": 0, "band_gap_eV": 3.5, "band_gap_with_spin_orbit_eV": 3.51, "magnetic_order": "none"}, "run_times": {"this_property": ["HSE06 single point with band energies, 2 runs (9 atoms, bands at 1 k-point): 8 s (4×4×4 k-mesh) and 11 s (48 k-points) on 16 vCPUs (AMD EPYC).", "HSE06+SOC single point with band energies (9 atoms, 48 k-points, bands at 1 k-point): 52 s on 16 vCPUs (AMD EPYC).", "Together these used 19 vCPU-minutes."]}}